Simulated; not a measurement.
{"material": "Fm-3m NbN(100) on Pnma YF₃(010)", "family": "metals on semiconductors and insulators", "design": {"substrate": "YF3", "film": "NbN", "fit": 1}, "method": "One abrupt interface between two stoichiometric slabs in vacuum, at 0 K, with the film strained to the substrate. Each crystal was relaxed beforehand in r²SCAN+rVV10 in VASP. The learned potential PET-MAD ranked its faces and endings, and with D3 chose the arrangement, and but for a ferromagnet set the film's thinning and inner displacements and each slab's far face, which DFT holds as they are. r²SCAN+rVV10 in our DFT code (PAW, 480 eV, dipole correction) relaxed up to 6 Å on each side of the interface, and the same atoms of each slab alone, for up to three pairs of endings. The values are those of the pair with the highest work of separation less what its two cuts cost in the potential. Band edges are those of the unstrained bulk crystals in HSE06, plus any spin–orbit shift from r²SCAN in VASP, lined up by the atoms' potentials in each slab's middle, and followed to the interface along any field there.", "check_against_measurements": {"summary": "The barriers were compared with published measurements on 249 pairs, whatever face was measured and with a pair's two barriers related by its measured gap, and were 0.45 eV off for electrons and 0.53 for holes (root mean square), with the largest misses on wide gaps. Their differences between two substrates under one metal beat predicting none, though for electrons only narrowly without the gaps of over 5 eV, but those between two metals on one substrate didn't: they were 0.44 eV off against 0.38, though 70% of those measured at 0.2 eV or more had the right sign. The works were compared with those of 62 pairs, mostly from liquid drops on ceramics or glass and then raised by 28% (the median by which the solid metals' calculated surface energies exceed their liquids' measured surface tensions), and were 0.76 J/m² too high on average, most of all on nitrides, SiC and diamond, and their differences were worse than predicting none (1.04 against 0.54 J/m²). The dipole is unchecked. Where two metals' barriers were calculated to differ by 0.65 eV or more, the measured difference was typically a third of that, so a ranking of metals is the calculation's, and may not hold in real contacts. The 25 electron barriers that were calculated at 0.6 eV or less, with 1.5 eV or more for holes, were 0.5 eV too low on average. About a fifth of the library was added after this comparison: most of its magnets, ordered alloys and semimetals, every crystal of over 24 atoms, and those with Pr, Nd or a noble gas. Eleven electron barriers with those metals, seven of them Cr's, were then 0.77 eV off, or 0.43 without Cr on BN, which was 2.2 eV too low. Three more were stopped unfinished.", "properties": {"electron barrier": {"bar": "missed, with an error in a change of substrate of 0.63 eV, against a bar of 0.40 and 1.31 for predicting no change", "least_change_taken_as_resolved": "0.65 eV"}, "hole barrier": {"bar": "missed, with an error in a change of substrate of 0.80 eV, against a bar of 0.40 and 1.71 for predicting no change", "least_change_taken_as_resolved": "0.8 eV"}}, "failed": {"a barrier's change between two metals on one substrate": "an error of 0.44 eV, against a bar of 0.40 and 0.38 for predicting no change", "work of separation": "an error in a change of 1.04 J/m², against a bar of 0.45 and 0.54 for predicting no change"}}, "known_limit": "Against measurements of liquid metals on crystals with a gap, this method's works of separation did worse than predicting no change. They are those of ideal, clean faces, and can be many times the measured ones, above all on diamond, SiC and nitrides.", "warnings": ["Nothing tests whether the two crystals would react, or whether this interface could be grown. Other faces, endings or oxygen contents can give very different values."], "substrate": {"formula": "YF3", "space_group": "Pnma", "lattice_lengths_A": [6.37, 6.835, 4.34], "face": "(010)", "cells_in_the_ending": 1, "outer_planes_before_relaxing": "F₂, Y₂F₂ at 1.3 Å, F₂ at 2.6 Å", "hse06_gap_eV": 10.31, "spin_orbit_coupling_included": true, "bare_ionisation_energy_eV": 10.79, "bare_electron_affinity_eV": 0.48}, "film": {"formula": "NbN", "space_group": "Fm-3m", "lattice_lengths_A": [4.404, 4.404, 4.404], "face": "(100)", "cells_in_the_ending": 1, "outer_planes_before_relaxing": "NbN, NbN at 2.2 Å", "bare_work_function_eV": 3.21}, "fit": "6 cells of NbN(100) on 2 of YF₃(010), with [001] along [001], in 55.3 Å² and 168 atoms; the film is strained by −1.5% and −3.6% in the plane and +1.1% along its normal", "values": {"electron_barrier_eV": 2.64, "hole_barrier_eV": 7.67, "work_of_separation_J_per_m2": 0.53, "shortest_distance_across_A": 2.32, "interface_dipole_eV": 0.09}, "standard_errors": {}, "definitions": {"electron_barrier_eV": "The substrate's conduction edge less the Fermi level.", "hole_barrier_eV": "The Fermi level less the substrate's valence edge.", "work_of_separation_J_per_m2": "The energy to part the interface into two relaxed slabs, with the film still strained.", "shortest_distance_across_A": "The shortest distance between an atom of the substrate and one of the film.", "interface_dipole_eV": "How far joining raises the film's levels against the substrate's, from where a common vacuum level puts them."}, "search": ["the learned potential PET-MAD, with D3's dispersion, relaxed 32 placings, and has a work of separation of 0.57 J/m² for this one", "YF₃ ends, before relaxing and in one cell of its face, in F₂, Y₂F₂ at 1.3 Å, F₂ at 2.6 Å", "NbN ends, before relaxing and in one cell of its face, in NbN, NbN at 2.2 Å"], "other_endings": [], "bonding": "shortest distance across 2.32 Å (Nb–F, the film's atom first); contacts within 1.17 times their covalent radii and 0.7 Å of both atoms' shortest: Nb–F 7.2 per nm² at 2.32–2.46 Å, N–Y 1.8 per nm² at 2.73 Å, Nb–Y 1.8 per nm² at 3.81 Å", "structure": {"cell_A": [[4.34, 0.0, 0.0], [0.0, 12.739, 0.0], [0.0, 0.0, 48.0]], "symbols": "F F Y Y F F F F F F Y Y F F F F F F Y Y F F F F F F Y Y F F F F F F Y Y F F F F F F Y Y F F F F F F Y Y F F F F F F Y Y F F F F F F Y Y F F F F F F Y Y F F F F F F Y Y F F F F F F Y Y F F F F Nb N Nb N Nb N Nb N Nb N Nb N Nb N Nb N Nb N Nb N Nb N Nb N Nb N Nb N Nb N Nb N Nb N Nb N Nb N Nb N Nb N Nb N Nb N Nb N Nb N Nb N Nb N Nb N Nb N Nb N Nb N Nb N Nb N Nb N Nb N Nb N", "substrate_atoms": 96, "positions_from_the_learned_potential_A": [[2.77, 4.19, 7.35], [3.74, 1.01, 7.35], [4.0, 5.56, 8.62], [2.51, 2.38, 8.62], [0.45, 3.32, 8.58], [1.73, 0.13, 8.58], [3.79, 1.05, 9.94], [2.72, 4.24, 9.94], [0.52, 5.33, 10.77], [1.65, 2.14, 10.77], [0.27, 0.84, 12.06], [1.89, 4.02, 12.06], [3.97, 3.05, 12.07], [2.54, 6.23, 12.07], [1.66, 2.13, 13.35], [0.51, 5.31, 13.35], [2.68, 4.24, 14.22], [3.83, 1.06, 14.22], [4.07, 5.54, 15.49], [2.44, 2.35, 15.49], [0.37, 3.32, 15.49], [1.8, 0.13, 15.49], [3.83, 1.06, 16.77], [2.68, 4.24, 16.77], [0.51, 5.31, 17.63], [1.66, 2.13, 17.63], [0.27, 0.83, 18.91], [1.9, 4.02, 18.91], [3.97, 3.05, 18.91], [2.54, 6.24, 18.91], [1.66, 2.13, 20.19], [0.51, 5.31, 20.19], [2.68, 4.24, 21.05], [3.83, 1.06, 21.05], [4.06, 5.52, 22.28], [2.42, 2.33, 22.3], [0.34, 3.29, 22.38], [1.79, 0.14, 22.35], [3.76, 1.01, 23.69], [2.62, 4.2, 23.63], [0.47, 5.33, 24.47], [1.57, 2.11, 24.56], [0.27, 0.77, 25.77], [1.73, 4.04, 25.73], [3.77, 3.14, 25.88], [2.61, 6.16, 25.71], [1.28, 2.2, 27.15], [0.59, 5.67, 27.1], [2.77, 10.56, 7.35], [3.74, 7.38, 7.35], [4.0, 11.93, 8.62], [2.51, 8.74, 8.62], [0.45, 9.69, 8.58], [1.73, 6.5, 8.58], [3.79, 7.42, 9.94], [2.72, 10.61, 9.94], [0.52, 11.7, 10.77], [1.65, 8.51, 10.77], [0.27, 7.21, 12.06], [1.89, 10.39, 12.06], [3.97, 9.42, 12.07], [2.54, 12.6, 12.07], [1.66, 8.5, 13.35], [0.51, 11.68, 13.35], [2.68, 10.61, 14.22], [3.83, 7.43, 14.22], [4.07, 11.91, 15.49], [2.44, 8.72, 15.49], [0.37, 9.69, 15.49], [1.8, 6.5, 15.49], [3.83, 7.43, 16.77], [2.68, 10.61, 16.77], [0.51, 11.68, 17.63], [1.66, 8.5, 17.63], [0.27, 7.2, 18.91], [1.9, 10.39, 18.91], [3.97, 9.42, 18.91], [2.54, 12.61, 18.91], [1.66, 8.5, 20.19], [0.51, 11.68, 20.19], [2.68, 10.61, 21.05], [3.83, 7.43, 21.05], [4.09, 11.9, 22.29], [2.45, 8.71, 22.28], [0.39, 9.7, 22.35], [1.82, 6.49, 22.36], [3.89, 7.45, 23.58], [2.74, 10.63, 23.65], [0.61, 11.71, 24.5], [1.76, 8.5, 24.47], [0.3, 7.26, 25.66], [2.01, 10.36, 25.76], [4.12, 9.43, 25.75], [2.55, 12.66, 26.01], [2.04, 8.47, 26.98], [0.5, 11.45, 27.0], [0.58, 4.27, 40.34], [2.75, 4.27, 40.65], [2.74, 4.28, 38.41], [0.57, 4.27, 38.19], [0.57, 4.28, 36.01], [2.74, 4.27, 36.01], [2.87, 4.29, 33.91], [0.7, 4.29, 33.71], [0.68, 4.29, 31.46], [2.86, 4.29, 31.66], [2.81, 4.28, 29.52], [0.64, 4.24, 29.24], [0.58, 8.52, 40.34], [2.75, 8.52, 40.65], [2.74, 8.52, 38.41], [0.57, 8.52, 38.19], [0.57, 8.52, 36.01], [2.74, 8.52, 36.01], [2.84, 8.53, 33.9], [0.66, 8.53, 33.66], [0.65, 8.52, 31.35], [2.82, 8.52, 31.58], [2.61, 8.53, 29.34], [0.44, 8.52, 29.15], [2.75, 6.4, 40.34], [0.58, 6.4, 40.65], [0.57, 6.4, 38.41], [2.74, 6.4, 38.19], [2.74, 6.4, 36.01], [0.57, 6.4, 36.01], [0.45, 6.42, 33.9], [2.62, 6.41, 33.68], [2.64, 6.42, 31.39], [0.46, 6.41, 31.62], [0.59, 6.34, 29.41], [2.75, 6.38, 29.16], [0.58, 0.03, 40.34], [2.75, 0.03, 40.65], [2.74, 0.03, 38.41], [0.57, 0.03, 38.19], [0.57, 0.03, 36.01], [2.74, 0.03, 36.01], [2.86, 0.02, 33.91], [0.69, 0.03, 33.69], [0.67, 0.03, 31.42], [2.85, 0.02, 31.64], [2.75, 0.03, 29.48], [0.59, 0.08, 29.2], [2.75, 10.64, 40.34], [0.58, 10.64, 40.65], [0.57, 10.65, 38.41], [2.74, 10.64, 38.19], [2.74, 10.65, 36.01], [0.57, 10.64, 36.01], [0.46, 10.65, 33.9], [2.63, 10.64, 33.64], [2.65, 10.63, 31.32], [0.48, 10.64, 31.59], [0.53, 10.71, 29.38], [2.69, 10.67, 29.03], [2.75, 2.15, 40.34], [0.58, 2.15, 40.65], [0.57, 2.15, 38.41], [2.74, 2.15, 38.19], [2.74, 2.15, 36.01], [0.57, 2.15, 36.01], [0.46, 2.16, 33.91], [2.63, 2.15, 33.71], [2.65, 2.16, 31.46], [0.47, 2.15, 31.65], [0.73, 2.16, 29.45], [2.9, 2.15, 29.26]], "relaxed_positions_A": [[2.77, 4.19, 7.35], [3.74, 1.01, 7.35], [4.0, 5.56, 8.62], [2.51, 2.38, 8.62], [0.45, 3.32, 8.58], [1.73, 0.13, 8.58], [3.79, 1.05, 9.94], [2.72, 4.24, 9.94], [0.52, 5.33, 10.77], [1.65, 2.14, 10.77], [0.27, 0.84, 12.06], [1.89, 4.02, 12.06], [3.97, 3.05, 12.07], [2.54, 6.23, 12.07], [1.66, 2.13, 13.35], [0.51, 5.31, 13.35], [2.68, 4.24, 14.22], [3.83, 1.06, 14.22], [4.07, 5.54, 15.49], [2.44, 2.35, 15.49], [0.37, 3.32, 15.49], [1.8, 0.13, 15.49], [3.83, 1.06, 16.77], [2.68, 4.24, 16.77], [0.51, 5.31, 17.63], [1.66, 2.13, 17.63], [0.27, 0.83, 18.91], [1.9, 4.02, 18.91], [3.97, 3.05, 18.91], [2.54, 6.24, 18.91], [1.66, 2.13, 20.19], [0.51, 5.31, 20.19], [2.68, 4.24, 21.05], [3.83, 1.06, 21.05], [4.03, 5.53, 22.31], [2.42, 2.34, 22.34], [0.34, 3.29, 22.34], [1.79, 0.14, 22.29], [3.71, 0.98, 23.69], [2.62, 4.2, 23.59], [0.46, 5.3, 24.42], [1.52, 2.09, 24.49], [0.24, 0.73, 25.79], [1.71, 4.01, 25.72], [3.72, 3.09, 25.77], [2.6, 6.13, 25.61], [1.22, 2.2, 27.04], [0.55, 5.61, 27.0], [2.77, 10.56, 7.35], [3.74, 7.38, 7.35], [4.0, 11.93, 8.62], [2.51, 8.74, 8.62], [0.45, 9.69, 8.58], [1.73, 6.5, 8.58], [3.79, 7.42, 9.94], [2.72, 10.61, 9.94], [0.52, 11.7, 10.77], [1.65, 8.51, 10.77], [0.27, 7.21, 12.06], [1.89, 10.39, 12.06], [3.97, 9.42, 12.07], [2.54, 12.6, 12.07], [1.66, 8.5, 13.35], [0.51, 11.68, 13.35], [2.68, 10.61, 14.22], [3.83, 7.43, 14.22], [4.07, 11.91, 15.49], [2.44, 8.72, 15.49], [0.37, 9.69, 15.49], [1.8, 6.5, 15.49], [3.83, 7.43, 16.77], [2.68, 10.61, 16.77], [0.51, 11.68, 17.63], [1.66, 8.5, 17.63], [0.27, 7.2, 18.91], [1.9, 10.39, 18.91], [3.97, 9.42, 18.91], [2.54, 12.61, 18.91], [1.66, 8.5, 20.19], [0.51, 11.68, 20.19], [2.68, 10.61, 21.05], [3.83, 7.43, 21.05], [4.1, 11.9, 22.34], [2.47, 8.74, 22.32], [0.41, 9.71, 22.31], [1.81, 6.51, 22.34], [3.91, 7.46, 23.55], [2.81, 10.63, 23.69], [0.7, 11.73, 24.44], [1.77, 8.53, 24.44], [0.34, 7.24, 25.64], [2.1, 10.36, 25.91], [4.16, 9.36, 25.74], [2.49, 12.69, 26.08], [2.1, 8.33, 26.88], [0.35, 11.4, 26.83], [0.47, 4.18, 40.17], [2.64, 4.18, 40.47], [2.64, 4.18, 38.23], [0.47, 4.18, 38.01], [0.46, 4.18, 35.83], [2.63, 4.18, 35.84], [2.76, 4.19, 33.71], [0.59, 4.18, 33.57], [0.55, 4.2, 31.33], [2.71, 4.2, 31.48], [2.66, 4.16, 29.4], [0.49, 4.13, 29.06], [0.47, 8.43, 40.17], [2.64, 8.43, 40.47], [2.64, 8.43, 38.23], [0.47, 8.43, 38.01], [0.46, 8.43, 35.83], [2.63, 8.43, 35.84], [2.71, 8.44, 33.71], [0.53, 8.43, 33.5], [0.55, 8.42, 31.13], [2.71, 8.44, 31.39], [2.5, 8.44, 29.16], [0.34, 8.4, 28.92], [2.64, 6.3, 40.17], [0.47, 6.3, 40.47], [0.47, 6.31, 38.23], [2.64, 6.31, 38.01], [2.63, 6.31, 35.83], [0.46, 6.31, 35.84], [0.34, 6.32, 33.71], [2.51, 6.32, 33.53], [2.5, 6.36, 31.24], [0.34, 6.33, 31.46], [0.48, 6.2, 29.27], [2.65, 6.28, 28.98], [0.47, -0.07, 40.17], [2.64, -0.06, 40.47], [2.64, -0.06, 38.23], [0.47, -0.06, 38.01], [0.46, -0.06, 35.83], [2.63, -0.06, 35.84], [2.74, -0.1, 33.72], [0.56, -0.08, 33.51], [0.55, -0.1, 31.23], [2.72, -0.09, 31.42], [2.6, -0.08, 29.29], [0.44, 0.02, 28.95], [2.64, 10.55, 40.17], [0.47, 10.55, 40.47], [0.47, 10.55, 38.23], [2.64, 10.55, 38.01], [2.63, 10.55, 35.83], [0.46, 10.55, 35.84], [0.33, 10.54, 33.71], [2.52, 10.54, 33.41], [2.54, 10.52, 31.15], [0.39, 10.52, 31.39], [0.39, 10.63, 29.17], [2.54, 10.58, 28.6], [2.64, 2.06, 40.17], [0.47, 2.06, 40.47], [0.47, 2.06, 38.23], [2.64, 2.06, 38.01], [2.63, 2.06, 35.83], [0.46, 2.06, 35.84], [0.35, 2.04, 33.71], [2.53, 2.05, 33.58], [2.52, 2.04, 31.31], [0.35, 2.05, 31.47], [0.6, 2.08, 29.32], [2.77, 2.05, 29.09]], "largest_force_eV_per_A": 0.067}, "run_times": ["structure search with the learned potential PET-MAD and D3 (168 atoms): 229 s on 16 vCPUs (Intel Xeon).", "r²SCAN+rVV10 potentials and edges of a bulk crystal in our DFT code (16 atoms): 5 s on 16 vCPUs (AMD EPYC).", "HSE06 band edges of a bulk crystal in our DFT code (16 atoms): 9 s on 16 vCPUs (Intel Xeon).", "r²SCAN+rVV10 relaxation of a slab in our DFT code, 3 runs (72 to 168 atoms): 73 to 1,332 s each on 16 vCPUs (AMD EPYC, Intel Xeon).", "r²SCAN+rVV10 single point of a slab in our DFT code (168 atoms): 207 s on 60 vCPUs (AMD EPYC).", "r²SCAN+rVV10 single point of a slab in our DFT code, 2 runs (72 to 96 atoms): 69 to 92 s each on 16 vCPUs (AMD EPYC)."]}